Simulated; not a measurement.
{"material": "Pm-3m Ti₃AlC(110) on Pmc2₁ AlInN₂(100) [wurtzite (11-20)]", "family": "metals on semiconductors and insulators", "design": {"substrate": "AlInN2", "film": "Ti3AlC", "fit": 1}, "method": "One abrupt interface between two stoichiometric slabs in vacuum, at 0 K, with the film strained to the substrate. Indices are on the axes of each space group's standard setting. Each crystal was relaxed beforehand in r²SCAN+rVV10 in VASP. The learned potential PET-MAD ranked its faces and endings, and with D3 chose the arrangement, and but for magnetic metals and some other magnets set the film's thinning and inner displacements and each slab's far face, which DFT holds as they are. r²SCAN+rVV10 in our DFT code (PAW, 480 eV, dipole correction) relaxed up to 6 Å on each side of the interface, and the same atoms of each slab alone, for up to three pairs of endings. The values are those of the pair with the highest work of separation less the cost of its two cuts, which is the potential's less what the bare slabs gain in DFT. Band edges are those of the unstrained bulk crystals in HSE06, plus any spin–orbit shift from r²SCAN in VASP, lined up by the atoms' potentials in each slab's middle, and followed to the interface along any field there.", "check_against_measurements": {"summary": "The barriers were compared with published measurements on 249 pairs, whatever face was measured and with a pair's two barriers related by its measured gap, and were 0.45 eV off for electrons and 0.53 for holes (root mean square), with the largest misses on wide gaps. Their differences between two substrates under one metal beat predicting none, though for electrons only narrowly without the gaps of over 5 eV, but those between two metals on one substrate didn't: they were 0.44 eV off against 0.38, though 70% of those measured at 0.2 eV or more had the right sign. The works were compared with those of 62 pairs, mostly from liquid drops on ceramics or glass and then raised by 28% (the median by which the solid metals' calculated surface energies exceed their liquids' measured surface tensions), and were 0.76 J/m² too high on average, most of all on nitrides, SiC and diamond, and their differences were worse than predicting none (1.04 against 0.54 J/m²). The dipole is unchecked. Where two metals' barriers were calculated to differ by 0.65 eV or more, the measured difference was typically a third of that, so a ranking of metals is the calculation's, and may not hold in real contacts. The 25 electron barriers that were calculated at 0.6 eV or less, with 1.5 eV or more for holes, were 0.5 eV too low on average. About a fifth of the library was added after this comparison: most of its magnets, ordered alloys and semimetals, every crystal of over 24 atoms, and those with Pr, Nd or a noble gas. Eleven electron barriers with those metals, seven of them Cr's, were then 0.77 eV off, or 0.43 without Cr on BN, which was 2.2 eV too low. Three more were stopped unfinished.", "properties": {"electron barrier": {"bar": "missed, with an error in a change of substrate of 0.63 eV, against a bar of 0.40 and 1.31 for predicting no change", "least_change_taken_as_resolved": "0.65 eV"}, "hole barrier": {"bar": "missed, with an error in a change of substrate of 0.80 eV, against a bar of 0.40 and 1.71 for predicting no change", "least_change_taken_as_resolved": "0.8 eV"}}, "failed": {"a barrier's change between two metals on one substrate": "an error of 0.44 eV, against a bar of 0.40 and 0.38 for predicting no change", "work of separation": "an error in a change of 1.04 J/m², against a bar of 0.45 and 0.54 for predicting no change"}}, "known_limit": "Against measurements of liquid metals on crystals with a gap, this method's works of separation did worse than predicting no change. They are those of ideal, clean faces, and can be many times the measured ones, above all on diamond, SiC and nitrides.", "warnings": ["Under this face, AlInN₂'s ordered cell has planes with unlike shares of In and Al, where a random alloy's are alike. So its bare levels and the values belong to this ordering and ending, and needn't be the alloy's.", "AlInN₂ is a small ordered cell, which stands for a crystal whose mixed atoms are usually disordered. Its gap and band edges may differ from a random one's by a few tenths of an eV.", "Nothing tests how far the two crystals would react in time, or whether this interface could be grown. Other faces, endings or oxygen contents can give very different values."], "caution": "Some of these results are doubtful; see the notes after them.", "substrate": {"formula": "AlInN2", "space_group": "Pmc2_1", "lattice_lengths_A": [3.288, 5.762, 5.368], "face": "(100)", "cells_in_the_ending": 1, "outer_planes_before_relaxing": "In₂N₂, Al₂N₂ at 1.6 Å", "on_the_relaxed_bare_face": "each element's outermost atom lies at a depth of 0.0 Å for N, 0.0 Å for In and 1.6 Å for Al", "hse06_gap_eV": 2.51, "r2scan_rvv10_gap_without_spin_orbit_coupling_eV": 1.75, "spin_orbit_coupling_included": true, "bare_ionisation_energy_eV": 5.72, "bare_electron_affinity_eV": 3.2}, "film": {"formula": "Ti3AlC", "space_group": "Pm-3m", "lattice_lengths_A": [4.163, 4.163, 4.163], "face": "(110)", "cells_in_the_ending": 1, "outer_planes_before_relaxing": "Ti₂, TiAlC at 1.5 Å, Ti₂ at 2.9 Å", "on_the_relaxed_bare_face": "each element's outermost atom lies at a depth of 0.0 Å for Ti, 1.1 Å for Al and 1.4 Å for C", "note": "The lattice lengths are the unstrained crystal's, and the bare levels the strained film's.", "bare_work_function_eV": 3.96}, "fit": "4 cells of Ti₃AlC(110) on 3 of AlInN₂(100), with [1-10] along [010], in 92.8 Å² and 224 atoms; the film is strained by −2.1% and −3.3% in the plane and +2.4% along its normal", "values": {"electron_barrier_eV": 0.27, "hole_barrier_eV": 2.24, "work_of_separation_J_per_m2": 4.03, "shortest_distance_across_A": 1.92, "interface_dipole_eV": 0.49}, "standard_errors": {}, "definitions": {"electron_barrier_eV": "The substrate's conduction edge less the Fermi level.", "hole_barrier_eV": "The Fermi level less the substrate's valence edge.", "work_of_separation_J_per_m2": "The energy to part the interface into two relaxed slabs, with the film still strained.", "shortest_distance_across_A": "The shortest distance between an atom of the substrate and one of the film.", "interface_dipole_eV": "How far joining raises the film's levels against the substrate's, from where a common vacuum level puts them."}, "search": ["the learned potential PET-MAD, with D3's dispersion, relaxed 48 placings of 6 pairs of endings, and has a work of separation of 3.95 J/m² for this one", "AlInN₂ ends, before relaxing and in one cell of its face, in In₂N₂, Al₂N₂ at 1.6 Å", "Ti₃AlC ends, before relaxing and in one cell of its face, in Ti₂, TiAlC at 1.5 Å, Ti₂ at 2.9 Å", "AlInN₂'s indices are on its ordered cell's axes, and its (100) is the (11-20) face of its parent wurtzite"], "other_endings": ["in the same DFT with Ti₃AlC ending in Ti, TiAlC at 1.5 Å, Ti₂ at 2.9 Å (the cut goes through a plane of Ti₂, and leaves it partly filled, with Ti), which ranks 0.70 J/m² behind: electron barrier 0.21 eV, hole barrier 2.30 eV, dipole −0.63 eV and work of separation 3.31 J/m², with a bare work function of 2.78 eV for Ti₃AlC and Ti–N nearest across (its joined cell's furthest atom, of Ti, moved 1.02 Å; less sure, for charge in r²SCAN's own bands)", "in the same DFT with AlInN₂ ending in Al₂N₂, In₂N₂ at 1.6 Å, which ranks 1.14 J/m² behind: electron barrier 0.00 eV, hole barrier 2.51 eV, dipole −0.32 eV and work of separation 2.89 J/m², with a bare ionisation energy of 6.79 eV for AlInN₂ and Ti–N nearest across (its joined cell's furthest atom, of Ti, moved 1.07 Å; less sure, for charge in r²SCAN's own bands)"], "bonding": "shortest distance across 1.92 Å (Ti–N, the film's atom first); contacts within 1.17 times their covalent radii and 0.7 Å of both atoms' shortest: Ti–N 16.2 per nm² at 1.92–2.62 Å, Ti–In 7.5 per nm² at 2.66–3.44 Å, Al–In 2.2 per nm² at 2.70–2.89 Å", "structure": {"cell_A": [[0.0, 5.762, 0.0], [-16.105, 0.0, 0.0], [0.0, 0.0, 44.8]], "symbols": "Al Al N N In In N N Al Al N N In In N N Al Al N N In In N N Al Al N N In In N N Al Al N N In In N N Al Al N N In In N N Al Al N N In In N N Al Al N N In In N N Al Al N N In In N N Al Al N N In In N N Al Al N N In In N N Al Al N N In In N N Al Al N N In In N N Al Al N N In In N N Al Al N N In In N N Al Al N N In In N N Al Al N N In In N N Al Al N N In In N N Ti Al C Ti Ti Ti Al C Ti Ti Ti Al C Ti Ti Ti Al C Ti Ti Ti Al C Ti Ti Ti Al C Ti Ti Ti Al C Ti Ti Ti Al C Ti Ti Ti Al C Ti Ti Ti Al C Ti Ti Ti Al C Ti Ti Ti Al C Ti Ti Ti Al C Ti Ti Ti Al C Ti Ti Ti Al C Ti Ti Ti Al C Ti Ti", "substrate_atoms": 144, "positions_from_the_learned_potential_A": [[-7.98, 3.59, 7.44], [-10.66, 2.18, 7.44], [-6.23, 3.67, 7.13], [-8.91, 2.1, 7.13], [-10.76, 4.79, 8.71], [-8.08, 0.98, 8.71], [-8.59, 4.67, 8.84], [-5.9, 1.09, 8.84], [-8.04, 3.79, 10.47], [-10.72, 1.97, 10.47], [-6.15, 3.68, 10.42], [-8.83, 2.08, 10.42], [-10.73, 4.75, 12.08], [-8.05, 1.01, 12.08], [-8.55, 4.67, 12.08], [-5.87, 1.09, 12.08], [-8.04, 3.81, 13.73], [-10.73, 1.96, 13.73], [-6.16, 3.65, 13.73], [-8.85, 2.11, 13.73], [-10.73, 4.75, 15.37], [-8.05, 1.01, 15.37], [-8.55, 4.67, 15.37], [-5.87, 1.09, 15.37], [-8.04, 3.81, 17.02], [-10.73, 1.96, 17.02], [-6.16, 3.65, 17.02], [-8.85, 2.11, 17.02], [-10.73, 4.75, 18.66], [-8.05, 1.01, 18.66], [-8.55, 4.67, 18.66], [-5.87, 1.09, 18.66], [-8.04, 3.81, 20.3], [-10.73, 1.96, 20.3], [-6.16, 3.65, 20.3], [-8.85, 2.11, 20.3], [-10.7, 4.77, 21.92], [-8.14, 1.02, 22.04], [-8.54, 4.66, 21.98], [-5.96, 1.12, 21.91], [-7.96, 3.7, 23.53], [-10.84, 1.97, 23.49], [-6.09, 3.77, 23.49], [-8.97, 2.12, 23.71], [-10.26, 4.16, 25.39], [-9.53, 1.24, 25.99], [-7.91, 4.16, 25.41], [-5.81, 1.47, 25.2], [-2.61, 3.59, 7.44], [-5.29, 2.18, 7.44], [-0.86, 3.67, 7.13], [-3.54, 2.1, 7.13], [-5.39, 4.79, 8.71], [-2.71, 0.98, 8.71], [-3.22, 4.67, 8.84], [-0.54, 1.09, 8.84], [-2.67, 3.79, 10.47], [-5.35, 1.97, 10.47], [-0.78, 3.68, 10.42], [-3.47, 2.08, 10.42], [-5.36, 4.75, 12.08], [-2.68, 1.01, 12.08], [-3.18, 4.67, 12.08], [-0.5, 1.09, 12.08], [-2.67, 3.81, 13.73], [-5.36, 1.96, 13.73], [-0.8, 3.65, 13.73], [-3.48, 2.11, 13.73], [-5.36, 4.75, 15.37], [-2.68, 1.01, 15.37], [-3.18, 4.67, 15.37], [-0.5, 1.09, 15.37], [-2.67, 3.81, 17.02], [-5.36, 1.96, 17.02], [-0.8, 3.65, 17.02], [-3.48, 2.11, 17.02], [-5.36, 4.75, 18.66], [-2.68, 1.01, 18.66], [-3.18, 4.67, 18.66], [-0.5, 1.09, 18.66], [-2.67, 3.81, 20.3], [-5.36, 1.96, 20.3], [-0.8, 3.65, 20.3], [-3.48, 2.11, 20.3], [-5.37, 4.84, 21.85], [-2.68, 1.03, 22.05], [-3.21, 4.7, 21.92], [-0.49, 1.07, 22.01], [-2.84, 3.73, 23.46], [-5.43, 2.04, 23.43], [-0.95, 3.53, 23.57], [-3.6, 2.06, 23.72], [-5.66, 5.0, 25.27], [-1.65, 1.31, 26.29], [-3.46, 4.29, 25.21], [-15.79, 1.19, 25.42], [-13.35, 3.59, 7.44], [-16.03, 2.18, 7.44], [-11.6, 3.67, 7.13], [-14.28, 2.1, 7.13], [-0.03, 4.79, 8.71], [-13.45, 0.98, 8.71], [-13.96, 4.67, 8.84], [-11.27, 1.09, 8.84], [-13.4, 3.79, 10.47], [-16.09, 1.97, 10.47], [-11.52, 3.68, 10.42], [-14.2, 2.08, 10.42], [-16.1, 4.75, 12.08], [-13.42, 1.01, 12.08], [-13.92, 4.67, 12.08], [-11.24, 1.09, 12.08], [-13.41, 3.81, 13.73], [-16.09, 1.96, 13.73], [-11.53, 3.65, 13.73], [-14.22, 2.11, 13.73], [-16.1, 4.75, 15.37], [-13.42, 1.01, 15.37], [-13.92, 4.67, 15.37], [-11.24, 1.09, 15.37], [-13.41, 3.81, 17.02], [-16.09, 1.96, 17.02], [-11.53, 3.65, 17.02], [-14.22, 2.11, 17.02], [-16.1, 4.75, 18.66], [-13.42, 1.01, 18.66], [-13.92, 4.67, 18.66], [-11.24, 1.09, 18.66], [-13.41, 3.81, 20.3], [-16.09, 1.96, 20.3], [-11.53, 3.65, 20.3], [-14.22, 2.11, 20.3], [-0.04, 4.73, 22.01], [-13.43, 0.99, 21.87], [-13.96, 4.68, 21.88], [-11.26, 1.08, 21.91], [-13.31, 3.83, 23.43], [-15.97, 1.96, 23.6], [-11.46, 3.73, 23.59], [-14.12, 2.19, 23.52], [-1.0, 4.2, 25.58], [-13.62, 0.47, 24.86], [-13.58, 3.72, 26.73], [-11.57, 1.4, 25.24], [-5.57, 0.62, 37.67], [-5.57, 3.51, 37.24], [-7.58, 0.62, 37.41], [-7.58, 4.93, 36.02], [-7.58, 2.08, 36.02], [-5.57, 3.5, 34.41], [-5.57, 0.63, 34.48], [-7.59, 3.51, 34.48], [-7.58, 2.06, 32.98], [-7.58, 4.95, 32.98], [-5.58, 0.57, 31.41], [-5.58, 3.46, 31.4], [-7.58, 0.61, 31.42], [-7.62, 4.83, 29.96], [-7.57, 1.95, 29.77], [-5.55, 3.56, 28.33], [-5.57, 0.6, 28.44], [-7.6, 3.47, 28.27], [-7.1, 2.44, 26.34], [-7.81, 5.12, 27.06], [-9.6, 0.62, 37.67], [-9.6, 3.51, 37.24], [-11.61, 0.62, 37.41], [-11.61, 4.93, 36.02], [-11.61, 2.08, 36.02], [-9.6, 3.5, 34.41], [-9.6, 0.63, 34.48], [-11.61, 3.51, 34.48], [-11.61, 2.06, 32.98], [-11.61, 4.95, 32.98], [-9.58, 0.59, 31.54], [-9.55, 3.46, 31.46], [-11.6, 0.63, 31.52], [-11.54, 4.88, 30.13], [-11.53, 2.0, 29.97], [-9.64, 3.37, 28.29], [-9.71, 0.48, 28.71], [-11.6, 3.54, 28.58], [-12.12, 2.33, 26.88], [-12.05, 5.09, 27.22], [-13.62, 0.62, 37.67], [-13.62, 3.51, 37.24], [-15.64, 0.62, 37.41], [-15.64, 4.93, 36.02], [-15.64, 2.08, 36.02], [-13.63, 3.5, 34.41], [-13.63, 0.63, 34.48], [-15.64, 3.51, 34.48], [-15.64, 2.06, 32.98], [-15.63, 4.95, 32.98], [-13.62, 0.61, 31.53], [-13.62, 3.49, 31.58], [-15.65, 0.64, 31.52], [-15.68, 4.9, 30.12], [-15.69, 2.03, 29.98], [-13.61, 3.61, 28.89], [-13.62, 0.75, 28.78], [-15.62, 3.57, 28.56], [-15.11, 2.36, 26.89], [-15.11, 5.12, 27.13], [-1.55, 0.62, 37.67], [-1.55, 3.51, 37.24], [-3.56, 0.62, 37.41], [-3.56, 4.93, 36.02], [-3.56, 2.08, 36.02], [-1.55, 3.5, 34.41], [-1.55, 0.63, 34.48], [-3.56, 3.51, 34.48], [-3.56, 2.06, 32.98], [-3.56, 4.95, 32.98], [-1.57, 0.6, 31.53], [-1.59, 3.47, 31.45], [-3.57, 0.61, 31.43], [-3.55, 4.85, 29.94], [-3.57, 1.97, 29.79], [-1.5, 3.4, 28.32], [-1.47, 0.46, 28.78], [-3.54, 3.43, 28.22], [-4.09, 2.38, 25.78], [-3.4, 5.04, 26.97]], "relaxed_positions_A": [[-7.98, 3.59, 7.44], [-10.66, 2.18, 7.44], [-6.23, 3.67, 7.13], [-8.91, 2.1, 7.13], [-10.76, 4.79, 8.71], [-8.08, 0.98, 8.71], [-8.59, 4.67, 8.84], [-5.9, 1.09, 8.84], [-8.04, 3.79, 10.47], [-10.72, 1.97, 10.47], [-6.15, 3.68, 10.42], [-8.83, 2.08, 10.42], [-10.73, 4.75, 12.08], [-8.05, 1.01, 12.08], [-8.55, 4.67, 12.08], [-5.87, 1.09, 12.08], [-8.04, 3.81, 13.73], [-10.73, 1.96, 13.73], [-6.16, 3.65, 13.73], [-8.85, 2.11, 13.73], [-10.73, 4.75, 15.37], [-8.05, 1.01, 15.37], [-8.55, 4.67, 15.37], [-5.87, 1.09, 15.37], [-8.04, 3.81, 17.02], [-10.73, 1.96, 17.02], [-6.16, 3.65, 17.02], [-8.85, 2.11, 17.02], [-10.73, 4.75, 18.66], [-8.05, 1.01, 18.66], [-8.55, 4.67, 18.66], [-5.87, 1.09, 18.66], [-8.04, 3.81, 20.3], [-10.73, 1.96, 20.3], [-6.16, 3.65, 20.3], [-8.85, 2.11, 20.3], [-10.71, 4.75, 21.95], [-8.14, 1.01, 22.05], [-8.55, 4.65, 21.97], [-5.96, 1.15, 21.91], [-7.96, 3.7, 23.53], [-10.85, 1.95, 23.52], [-6.1, 3.81, 23.49], [-8.97, 2.1, 23.72], [-10.27, 4.13, 25.45], [-9.52, 1.24, 25.97], [-7.93, 4.15, 25.38], [-5.8, 1.52, 25.19], [-2.61, 3.59, 7.44], [-5.29, 2.18, 7.44], [-0.86, 3.67, 7.13], [-3.54, 2.1, 7.13], [-5.39, 4.79, 8.71], [-2.71, 0.98, 8.71], [-3.22, 4.67, 8.84], [-0.54, 1.09, 8.84], [-2.67, 3.79, 10.47], [-5.35, 1.97, 10.47], [-0.78, 3.68, 10.42], [-3.47, 2.08, 10.42], [-5.36, 4.75, 12.08], [-2.68, 1.01, 12.08], [-3.18, 4.67, 12.08], [-0.5, 1.09, 12.08], [-2.67, 3.81, 13.73], [-5.36, 1.96, 13.73], [-0.8, 3.65, 13.73], [-3.48, 2.11, 13.73], [-5.36, 4.75, 15.37], [-2.68, 1.01, 15.37], [-3.18, 4.67, 15.37], [-0.5, 1.09, 15.37], [-2.67, 3.81, 17.02], [-5.36, 1.96, 17.02], [-0.8, 3.65, 17.02], [-3.48, 2.11, 17.02], [-5.36, 4.75, 18.66], [-2.68, 1.01, 18.66], [-3.18, 4.67, 18.66], [-0.5, 1.09, 18.66], [-2.67, 3.81, 20.3], [-5.36, 1.96, 20.3], [-0.8, 3.65, 20.3], [-3.48, 2.11, 20.3], [-5.36, 4.86, 21.85], [-2.66, 1.04, 22.06], [-3.21, 4.71, 21.9], [-0.47, 1.07, 21.99], [-2.85, 3.73, 23.47], [-5.41, 2.08, 23.43], [-0.97, 3.54, 23.57], [-3.58, 2.06, 23.69], [-5.71, 5.05, 25.28], [-1.73, 1.26, 26.23], [-3.51, 4.3, 25.2], [-15.88, 1.15, 25.38], [-13.35, 3.59, 7.44], [-16.03, 2.18, 7.44], [-11.6, 3.67, 7.13], [-14.28, 2.1, 7.13], [-0.03, 4.79, 8.71], [-13.45, 0.98, 8.71], [-13.96, 4.67, 8.84], [-11.27, 1.09, 8.84], [-13.4, 3.79, 10.47], [-16.09, 1.97, 10.47], [-11.52, 3.68, 10.42], [-14.2, 2.08, 10.42], [-16.1, 4.75, 12.08], [-13.42, 1.01, 12.08], [-13.92, 4.67, 12.08], [-11.24, 1.09, 12.08], [-13.41, 3.81, 13.73], [-16.09, 1.96, 13.73], [-11.53, 3.65, 13.73], [-14.22, 2.11, 13.73], [-16.1, 4.75, 15.37], [-13.42, 1.01, 15.37], [-13.92, 4.67, 15.37], [-11.24, 1.09, 15.37], [-13.41, 3.81, 17.02], [-16.09, 1.96, 17.02], [-11.53, 3.65, 17.02], [-14.22, 2.11, 17.02], [-16.1, 4.75, 18.66], [-13.42, 1.01, 18.66], [-13.92, 4.67, 18.66], [-11.24, 1.09, 18.66], [-13.41, 3.81, 20.3], [-16.09, 1.96, 20.3], [-11.53, 3.65, 20.3], [-14.22, 2.11, 20.3], [-0.02, 4.71, 22.03], [-13.43, 1.02, 21.92], [-13.94, 4.69, 21.88], [-11.26, 1.08, 21.91], [-13.32, 3.88, 23.49], [-16.0, 1.97, 23.6], [-11.45, 3.71, 23.63], [-14.14, 2.22, 23.55], [-1.04, 4.15, 25.59], [-13.66, 0.5, 24.91], [-13.65, 3.69, 26.79], [-11.56, 1.28, 25.24], [-5.63, 0.6, 37.69], [-5.63, 3.49, 37.25], [-7.64, 0.6, 37.43], [-7.64, 4.91, 36.04], [-7.64, 2.06, 36.03], [-5.63, 3.48, 34.43], [-5.63, 0.6, 34.5], [-7.64, 3.49, 34.49], [-7.64, 2.04, 33.0], [-7.64, 4.93, 32.99], [-5.63, 0.56, 31.46], [-5.62, 3.44, 31.42], [-7.63, 0.59, 31.43], [-7.68, 4.81, 29.97], [-7.64, 1.92, 29.8], [-5.6, 3.5, 28.35], [-5.63, 0.59, 28.42], [-7.65, 3.43, 28.29], [-7.1, 2.42, 26.32], [-7.9, 5.06, 27.07], [-9.65, 0.6, 37.69], [-9.65, 3.49, 37.25], [-11.66, 0.6, 37.43], [-11.66, 4.91, 36.04], [-11.66, 2.06, 36.03], [-9.65, 3.48, 34.43], [-9.65, 0.6, 34.5], [-11.67, 3.49, 34.49], [-11.66, 2.04, 33.0], [-11.66, 4.93, 32.99], [-9.64, 0.56, 31.6], [-9.61, 3.44, 31.49], [-11.66, 0.61, 31.52], [-11.63, 4.83, 30.14], [-11.61, 2.0, 29.98], [-9.7, 3.31, 28.29], [-9.77, 0.46, 28.75], [-11.65, 3.52, 28.53], [-12.16, 2.29, 26.85], [-12.14, 5.05, 27.16], [-13.68, 0.6, 37.69], [-13.68, 3.49, 37.25], [-15.69, 0.6, 37.43], [-15.69, 4.91, 36.04], [-15.69, 2.06, 36.03], [-13.68, 3.48, 34.43], [-13.68, 0.6, 34.5], [-15.69, 3.49, 34.49], [-15.69, 2.04, 33.0], [-15.69, 4.93, 32.99], [-13.68, 0.57, 31.55], [-13.68, 3.46, 31.61], [-15.69, 0.62, 31.52], [-15.71, 4.85, 30.13], [-15.74, 2.02, 29.97], [-13.66, 3.58, 28.91], [-13.68, 0.73, 28.77], [-15.69, 3.55, 28.52], [-15.16, 2.32, 26.86], [-15.14, 5.07, 27.09], [-1.6, 0.6, 37.69], [-1.6, 3.49, 37.25], [-3.61, 0.6, 37.43], [-3.61, 4.91, 36.04], [-3.61, 2.06, 36.03], [-1.6, 3.48, 34.43], [-1.6, 0.6, 34.5], [-3.61, 3.49, 34.49], [-3.61, 2.04, 33.0], [-3.61, 4.93, 32.99], [-1.61, 0.58, 31.6], [-1.64, 3.46, 31.47], [-3.62, 0.59, 31.43], [-3.59, 4.82, 29.93], [-3.6, 1.94, 29.8], [-1.55, 3.35, 28.27], [-1.5, 0.45, 28.79], [-3.59, 3.39, 28.25], [-4.15, 2.42, 25.87], [-3.45, 5.02, 27.0]], "largest_force_eV_per_A": 0.019}, "notes_on_the_results": {"warnings": ["The joined cell has rearranged, moving an atom of N in AlInN₂ by 1.9 Å and an atom of Ti in Ti₃AlC by 1.3 Å, and another search could end elsewhere.", "The crystals have begun to react or mix, and the values include that. These atoms have lost at least half of their shortest bonds to their own crystal, and are bonded to the other: 1 In of AlInN₂ (from N to Al) and 1 N of AlInN₂ (from In to Ti)."]}, "run_times": ["structure search with the learned potential PET-MAD and D3 (224 atoms): 727 s on 16 vCPUs (AMD EPYC).", "r²SCAN+rVV10 potentials and edges of a bulk crystal in our DFT code (8 atoms): 5 s on 16 vCPUs (AMD EPYC).", "HSE06 band edges of a bulk crystal in our DFT code (8 atoms): 9 s on 16 vCPUs (AMD EPYC).", "r²SCAN+rVV10 relaxation of a slab in our DFT code, 7 runs (80 to 224 atoms): 123 to 2,986 s each on 16 vCPUs (AMD EPYC, Intel Xeon).", "r²SCAN+rVV10 single point of a slab in our DFT code, 7 runs (80 to 224 atoms): 70 to 757 s each on 16 vCPUs (AMD EPYC, Intel Xeon)."]}